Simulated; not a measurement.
{"title": "Diffusion of V through TaB₂, as an interstitial", "series": ["Guests in TaB₂, between the sites", "V in conducting borides, oxides and phosphides, between the sites"], "method": "Plane-wave PAW DFT in our DFT code, in a neutral periodic cell of the ideal crystal, of fixed size, at 0 K, with no zero-point energy or spin–orbit coupling. The learned potential PET-OMat-S 1.0 proposed starting structures, and gives none of the values. r²SCAN relaxed them with quicker settings: a 2×2×2 k-mesh, a smearing of 0.2 eV, coarser grids, larger cores for a host's late metals, and plane waves that fade out around 390 eV. r²SCAN's energies are single points at those structures, on a 6×6×5 mesh (interpolated from a coarser one) with that cutoff at 390 eV and a search for lower electronic and magnetic states, and are extrapolated from a smearing of 0.1 eV to none. PBEsol, RPBE and optB86b-vdW gave single points on the coarse mesh, with spin only where r²SCAN has moments and with those structures stretched to each one's own lattice, and take r²SCAN's correction for the mesh. Tantalum has 13 valence electrons.", "search": "The potential found 21 forms and tried 75 paths between them. r²SCAN then made 29 relaxations, screened the saddles that could matter by single points, and made 20 climbing-image elastic bands, from bent starts. No saddle's vibrations were calculated. The search lets the guest push out a host atom that stays near, but adds no other defect to the ideal crystal. This is diffusion through the perfect lattice, while in a real film grain boundaries are often much faster.", "definitions": "The migration barrier is the highest saddle of the lowest path found on which the guest can travel without end, over the defect's lowest form. The highest saddle over the guest's own element is the solution energy plus the barrier. The guest comes from body-centred cubic V. A relaxation volume is by how much the defect would swell the crystal at a fixed shape (which the bulk modulus also assumes), and directions are on the conventional cell's three axes.", "known_errors": "Interstitials' barriers in compounds haven't been checked against measurements. In tests, a final mesh 1.6 times as dense moved 9 barriers by 0.01 eV on average (0.4% of their size, and 0.03 eV at most), and 21 vacancies' formation energies by 0.03 eV on average (1.4% of their size, and 0.13 eV at most). Cells of twice the size moved 14 barriers by 0.09 eV on average (3.0% of their size, and 0.39 eV at most), and 12 vacancies' formation energies by 0.07 eV on average (2.3% of their size, and 0.29 eV at most). VASP in our DFT code's place moved 7 barriers by 0.01 eV on average (0.3% of their size, and 0.02 eV at most), and 4 vacancies' formation energies by 0.01 eV on average (0.3% of their size, and 0.02 eV at most). The search can miss a lower path or form. Of 53 routes that a test searched again, twice as hard and with other potentials, 4 ended with a saddle or a resting form over 0.1 eV lower, and 2 with one that much higher, by up to 23% of the barrier. ", "host": {"name": "TaB₂", "structure": "AlB₂ type", "space_group": "P6/mmm (191)", "r²SCAN lattice constants, Å": [3.09, 3.09, 3.304], "r²SCAN bulk modulus, GPa": 315, "supercell": "192 sites, at least 12.36 Å from their images", "formation energy, eV per atom": {"r²SCAN": -0.68, "PBEsol": -0.71, "RPBE": -0.63, "optB86b-vdW": -0.66}, "r²SCAN mean Bader charges, e": {"Ta": 1.53, "B": -0.76}}, "values": {"migration barrier, eV": {"r²SCAN": 2.22, "PBEsol": 2.03, "RPBE": 2.29, "optB86b-vdW": 2.05}, "solution energy, eV": {"r²SCAN": 7.69, "PBEsol": 7.85, "RPBE": 7.33, "optB86b-vdW": 7.49}, "highest saddle over the guest's own element, eV": {"r²SCAN": 9.91, "PBEsol": 9.88, "RPBE": 9.62, "optB86b-vdW": 9.55}, "directions": "That barrier is for travel within the (0 0 1) plane or any equivalent.", "migration barrier in all three dimensions, eV": {"r²SCAN": 2.42, "PBEsol": 2.42, "RPBE": 2.37, "optB86b-vdW": 2.39}, "with the guest never resting on a host atom's site": {"lowest such form over the lowest of all, eV": {"r²SCAN": 1.65, "PBEsol": 1.54, "RPBE": 1.7, "optB86b-vdW": 1.57}, "migration barrier from that form, eV": {"r²SCAN": 0.57, "PBEsol": 0.49, "RPBE": 0.59, "optB86b-vdW": 0.48}}, "agreement": "r²SCAN, PBEsol, RPBE and optB86b-vdW put the migration barrier from 2.03 to 2.29 eV, a spread of 12% of r²SCAN's value."}, "rates": {"about": "Each is log₁₀ of a rate in s⁻¹, as ν exp(−E/kT) with that functional's energy. ν is 6.3 THz, the frequency in a sine-shaped well of the limiting hop's r²SCAN height, length and mass. That leaves out the entropy and the number of equivalent hops, which can add two or more decades, and an error of 0.1 eV is 0.75 decades at 400 °C.", "one interstitial's passages over the highest saddle": {"100 °C": {"r²SCAN": -17.2, "PBEsol": -14.7, "RPBE": -18.1, "optB86b-vdW": -14.9}, "400 °C": {"r²SCAN": -3.8, "PBEsol": -2.4, "RPBE": -4.3, "optB86b-vdW": -2.6}, "800 °C": {"r²SCAN": 2.4, "PBEsol": 3.3, "RPBE": 2.1, "optB86b-vdW": 3.2}}}, "the lowest form, in r²SCAN": {"form": "The guest is on a site of B, 0.13 Å from its centre. Empty or shared site: B (1.7 Å from the guest). An atom of B (2.0 Å from the guest) lies off the sites, 1.56 Å from an atom of B. An atom of B (2.0 Å from the guest) lies off the sites, 1.56 Å from an atom of B.", "guest's nearest atoms' distances, Å": {"B": [1.97, 1.97, 1.99, 1.99]}, "guest's moment, μB": 0.0, "relaxation volume, Å³": 22.5, "atoms around the guest (x y z from it, Å)": "B 0.00 -1.80 0.78; B 0.00 -1.80 -0.78; B -1.65 1.10 0.00; B 1.66 1.10 0.00; Ta -1.63 -0.75 1.87; Ta -1.63 -0.75 -1.87; Ta 0.00 1.94 1.73; Ta 0.00 1.94 -1.73; Ta 1.63 -0.75 1.87; Ta 1.63 -0.75 -1.87; B -1.42 -2.51 0.00; B 1.43 -2.51 0.00; B -3.10 0.13 0.00; B 3.10 0.13 0.00; B -1.57 2.84 0.00; B 1.58 2.84 0.00; B 0.00 0.13 3.36; B 0.00 0.13 -3.36; B -3.03 -1.64 0.00; B 3.03 -1.64 0.00"}, "the highest saddle, in r²SCAN": {"on a hop in which": "the guest moves 0.71 Å", "guest's nearest atoms' distances, Å": {"B": [2.0, 2.0, 2.29, 2.29, 2.31, 2.31], "Ta": [2.1, 2.31, 2.32]}, "guest's Bader charge, e": 0.55, "guest's Bader volume, Å³": 8.2, "guest's moment, μB": 0.0, "relaxation volume, Å³": 21.1, "atoms around the guest (x y z from it, Å)": "B 0.02 0.35 1.97; B 0.02 0.35 -1.97; Ta 0.04 -2.10 0.00; B -1.48 -0.56 1.66; B -1.48 -0.56 -1.66; Ta -1.82 1.41 0.00; B 1.51 -0.57 1.65; B 1.51 -0.57 -1.65; Ta 1.85 1.40 0.00; B 0.02 2.07 1.65; B 0.02 2.07 -1.65; B -1.52 -2.41 1.71; B -1.52 -2.41 -1.71; B 1.56 -2.41 1.71; B 1.56 -2.41 -1.71; Ta -3.02 -1.49 0.00; Ta 3.07 -1.50 0.00"}, "path": {"about": "Energies here are r²SCAN's with the quicker settings, over form A, which is the lowest with the final ones. These hops can be repeated without end, and each round advances the guest by 1.55 Å along [0 1 0] on average.", "forms": {"A": {"energy, eV": 0.0, "form": "The guest is on a site of B, 0.13 Å from its centre. Empty or shared site: B (1.7 Å from the guest). An atom of B (2.0 Å from the guest) lies off the sites, 1.56 Å from an atom of B. An atom of B (2.0 Å from the guest) lies off the sites, 1.56 Å from an atom of B."}, "B": {"energy, eV": 1.86, "form": "The guest lies off the sites, 1.15 Å from the nearest. Empty or shared site: Ta (1.2 Å from the guest). An atom of Ta lies off the sites, 2.0 Å from the guest."}, "C": {"energy, eV": 1.97, "form": "The guest lies off the sites, 1.65 Å from the nearest."}}, "hops": [{"from": "B", "to": "C", "in which": "the guest moves 0.71 Å", "top, eV": 2.07}, {"from": "C", "to": "B", "in which": "the guest moves 0.71 Å", "top, eV": 2.07}, {"from": "B", "to": "B", "in which": "the guest moves 0.65 Å", "top, eV": 2.0}]}, "notes_on_the_results": {"doubts": ["In r²SCAN this ideal crystal would gain by forming vacancies at any chemical potentials, so a real one probably differs from it, and nothing is given for an equilibrium."]}, "run_times": ["r²SCAN relaxation of the perfect supercell, in our DFT code (192 atoms): 106 s on 16 vCPUs (AMD EPYC).", "r²SCAN single points at the full cutoff, on the fine mesh with a search for lower electronic states, and on the coarse mesh, in our DFT code (192 atoms): 793 s on 16 vCPUs (AMD EPYC).", "single points in PBEsol, RPBE, optB86b-vdW, in our DFT code (192 atoms): 202 s on 8 vCPUs (AMD EPYC).", "relaxations of a reference crystal or molecule in each functional, in our DFT code, 8 runs (1 to 36 atoms): 5 to 49 s each on 8 vCPUs (AMD EPYC).", "a search for forms and paths with the learned potential PET-OMat-S 1.0, which only proposes structures (193 atoms): 1,763 s on 8 vCPUs (AMD EPYC).", "a stretch of the search for the lowest path, which is many r²SCAN relaxations and elastic bands, in our DFT code (193 atoms): 810 s on one H100.", "r²SCAN single points at the full cutoff, on the fine mesh with a search for lower electronic states, and on the coarse mesh, in our DFT code, 7 runs (193 atoms): 34 to 43 s each on one H100.", "single points in PBEsol, RPBE, optB86b-vdW, in our DFT code (193 atoms): 44 s on one H100."]}